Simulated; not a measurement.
{"material": "amorphous Si₈₅Al₈Ti₇ oxide", "family": "silicate, aluminate and oxynitride glasses", "design": {"Al": 8, "Mg": 0, "Sr": 0, "La": 0, "Y": 0, "Sc": 0, "Ta": 0, "Ti": 7, "nitrogen": 0}, "nominal_atomic_percent": {"Si": 28.72, "Al": 2.7, "Ti": 2.37, "O": 66.22}, "method": "One small cell of this glass, which a learned potential quenched from the melt. r²SCAN in the DFT code relaxed the atoms without spin, in a cell whose volume the potential had set, and HSE06 was run on the result. A gap lies between a cell's highest filled and lowest empty levels at Γ, so tail and defect states count. The formation energy is from the elements' crystals and O₂ and N₂ molecules, with no correction. The quench is many orders of magnitude faster than any real melt's, and the glass has no hydrogen or pores, so a deposited film may be denser or lighter. This composition may crystallise or unmix when it is really melted.", "check_against_measurements": "None of these values has been checked against measurements.", "atoms_in_the_cell": {"Al": 2, "O": 53, "Si": 23, "Ti": 2}, "shows_crystalline_order": false, "formation_energy_ev_per_atom": -2.932, "r2scan_gap_ev": 3.464, "hse06_gap_ev": 4.822, "relaxation": {"converged": true, "steps": 8, "energy_change_ev": -0.124, "largest_force_left_ev_per_angstrom": 0.043}, "structure_from_the_learned_potential": {"cubic_cell_side_angstrom": 10.71, "positions_angstrom": {"Al": [[5.996, 4.894, 7.781], [7.614, 2.252, 9.038]], "O": [[1.529, 9.349, 10.241], [9.098, 3.832, 3.776], [3.465, 9.797, 3.7], [5.345, 8.741, 5.087], [9.755, 7.23, 0.79], [6.267, 5.048, 0.71], [4.961, 0.55, 8.579], [1.396, 5.916, 1.253], [1.692, 6.069, 6.723], [3.635, 1.622, 10.563], [6.208, 2.075, 10.43], [5.61, 0.454, 3.87], [6.887, 2.57, 4.639], [2.466, 3.476, 1.282], [7.451, 7.333, 4.264], [9.225, 2.598, 9.53], [3.687, 7.825, 6.909], [7.01, 3.585, 8.157], [3.489, 4.138, 4.56], [6.02, 9.046, 7.624], [0.871, 10.427, 4.308], [5.399, 7.587, 0.368], [10.642, 4.402, 5.745], [3.753, 5.48, 10.665], [8.992, 1.141, 3.969], [9.859, 6.426, 4.283], [7.698, 2.573, 2.081], [5.062, 3.346, 2.516], [1.877, 8.129, 4.986], [6.047, 6.629, 6.44], [1.593, 0.797, 1.191], [7.518, 0.551, 8.597], [10.236, 4.721, 10.645], [0.298, 4.264, 8.249], [4.404, 2.041, 5.683], [5.778, 8.994, 2.486], [1.552, 9.037, 2.244], [5.784, 5.362, 4.073], [7.681, 8.934, 0.506], [8.008, 5.202, 5.654], [4.631, 4.373, 6.925], [9.803, 8.765, 9.395], [6.418, 0.535, 6.291], [10.136, 9.928, 0.952], [5.728, 6.032, 9.016], [2.208, 3.428, 6.67], [1.106, 2.564, 10.017], [0.828, 6.845, 9.603], [1.261, 8.507, 7.647], [3.652, 5.567, 2.489], [9.334, 8.894, 3.144], [9.283, 8.892, 5.54], [5.387, 10.292, 0.286]], "Si": [[6.791, 6.111, 5.057], [6.094, 8.945, 0.897], [6.282, 10.666, 7.78], [10.535, 3.496, 9.595], [5.29, 6.066, 10.539], [2.78, 5.089, 1.206], [1.067, 4.57, 6.878], [3.695, 3.475, 6.024], [5.061, 9.641, 3.77], [8.998, 7.812, 4.322], [1.06, 9.975, 0.988], [2.107, 7.628, 6.54], [0.165, 6.176, 0.229], [0.689, 8.409, 9.168], [5.81, 1.451, 5.131], [5.237, 8.1, 6.563], [5.016, 0.909, 10.155], [9.269, 8.719, 0.257], [2.184, 2.115, 0.418], [9.44, 4.957, 4.868], [8.178, 2.506, 3.64], [1.951, 9.297, 3.818], [4.513, 4.597, 3.43]], "Ti": [[6.311, 3.307, 1.225], [9.78, 10.248, 4.315]]}}, "structure_relaxed_by_dft": {"cubic_cell_side_angstrom": 10.71, "positions_angstrom": {"Al": [[5.997, 4.704, 7.87], [7.684, 2.138, 9.075]], "O": [[1.508, 9.334, 10.213], [9.07, 3.871, 3.847], [3.429, 9.834, 3.626], [5.284, 8.824, 5.067], [9.809, 7.243, 0.785], [6.311, 4.961, 0.689], [4.967, 0.603, 8.559], [1.462, 5.943, 1.204], [1.671, 6.081, 6.696], [3.666, 1.605, 10.601], [6.241, 2.009, 10.472], [5.595, 0.49, 3.866], [6.852, 2.61, 4.677], [2.49, 3.47, 1.285], [7.459, 7.406, 4.284], [9.275, 2.574, 9.556], [3.633, 7.866, 6.893], [7.002, 3.393, 8.15], [3.526, 4.193, 4.568], [5.949, 9.073, 7.612], [0.855, 10.431, 4.265], [5.45, 7.519, 0.38], [10.571, 4.409, 5.824], [3.807, 5.412, 10.64], [8.949, 1.171, 4.021], [9.848, 6.465, 4.379], [7.711, 2.623, 2.132], [5.064, 3.347, 2.535], [1.854, 8.138, 4.949], [5.964, 6.707, 6.38], [1.61, 0.774, 1.186], [7.536, 0.448, 8.627], [10.287, 4.712, 10.669], [0.349, 4.264, 8.286], [4.379, 2.048, 5.684], [5.77, 9.021, 2.467], [1.518, 9.005, 2.207], [5.821, 5.408, 4.028], [7.694, 8.904, 0.523], [7.949, 5.264, 5.707], [4.627, 4.356, 6.949], [9.785, 8.753, 9.385], [6.427, 0.561, 6.297], [10.13, 9.953, 0.918], [5.818, 5.944, 9.022], [2.194, 3.444, 6.628], [1.146, 2.548, 10.022], [0.825, 6.841, 9.565], [1.194, 8.52, 7.6], [3.684, 5.586, 2.461], [9.342, 8.902, 3.147], [9.31, 8.964, 5.539], [5.384, 10.218, 0.214]], "Si": [[6.763, 6.184, 5.064], [6.101, 8.911, 0.881], [6.27, 10.67, 7.779], [10.575, 3.486, 9.623], [5.342, 6.001, 10.534], [2.818, 5.079, 1.186], [1.061, 4.579, 6.89], [3.692, 3.489, 6.015], [5.027, 9.692, 3.733], [9.006, 7.856, 4.354], [1.051, 9.964, 0.956], [2.064, 7.645, 6.511], [0.202, 6.18, 0.209], [0.664, 8.401, 9.133], [5.789, 1.468, 5.144], [5.177, 8.151, 6.529], [5.029, 0.883, 10.146], [9.279, 8.719, 0.251], [2.209, 2.099, 0.431], [9.391, 4.999, 4.949], [8.16, 2.544, 3.698], [1.925, 9.295, 3.771], [4.541, 4.629, 3.423]], "Ti": [[6.301, 3.252, 1.243], [9.771, 10.27, 4.296]]}}, "run_times": ["a learned potential's quench at 7 K/ps in LAMMPS, 4 melts to a run, 4 runs (400 to 402 atoms): 5,813 to 5,978 s each on 4 vCPUs (AMD EPYC).", "a learned potential's quench of 6 small cells in LAMMPS (80 atoms): 240 s on 4 vCPUs (AMD EPYC).", "r²SCAN relaxation, 6 runs (80 atoms): 26 to 74 s each on 16 vCPUs (AMD EPYC, Intel Xeon).", "r²SCAN single point, 6 runs (80 atoms): 7 to 11 s each on 16 vCPUs (AMD EPYC, Intel Xeon).", "HSE06 single point, 6 runs (80 atoms): 15 to 43 s each on 16 vCPUs (AMD EPYC, Intel Xeon)."]}